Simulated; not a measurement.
{"formula": "HfO(SO4)", "space_group": "Pnma", "property": "effective masses", "method": {"name": "r²SCAN without spin–orbit coupling or phonons, as the bare bands' conductivity masses, averaged over each edge's carriers at 300 K", "program": "The DFT code and BoltzTraP2 26.3.1", "known_error": "In our tests against HSE06 with spin–orbit coupling, r²SCAN's mean masses were 8% off for the electrons of 12 semiconductors and 13% off for the holes of nine, which were mostly too light."}, "notes": ["A carrier's mass is the harmonic mean over directions.", "The distance to the next band is the least at one k-point, among the states within 0.1 eV of the edge.", "Values are capped at 50 mₑ. A heavier mass is only rough, and the interpolation's noise can make it far too light.", "The remaining notes are on the crystal's structure and ground state.", "The gap in r²SCAN is typically 20 to 30% too narrow, by our tests."], "values": {"electron_mass_mₑ": 1.1, "electron_masses_by_direction_mₑ": {"along b": 0.45, "along c": 3.6, "along a": 5.3}, "electron_density_of_states_mass_mₑ": 1.7, "effective_density_of_conduction_states_at_300_K_per_cm3": 5.7e+19, "conduction_bottom_at": "Γ", "distance_to_the_next_conduction_band_eV": 0.0, "hole_mass_mₑ": 1.8, "hole_masses_by_direction_mₑ": {"along b": 0.61, "along c": "over 50", "along a": "over 50"}, "hole_density_of_states_mass_mₑ": 7.8, "effective_density_of_valence_states_at_300_K_per_cm3": 5.5e+20, "valence_top_at": "Γ", "distance_to_the_next_valence_band_eV": 0.0}, "structure": {"cell": {"a": 11.591, "b": 5.527, "c": 6.923}, "sites": [["Hf", "4c", 0.0606, 0.25, 0.1619], ["S", "4c", 0.3461, 0.25, 0.9737], ["O", "4a", 0, 0, 0], ["O", "4c", 0.2247, 0.25, 0.037], ["O", "4c", 0.4191, 0.25, 0.1483], ["O", "8d", 0.1323, 0.5304, 0.3617]], "relaxed_in": "r²SCAN", "starting_structure": "a guess, made by putting other elements into another crystal's structure, and relaxing or resizing it with learned potentials"}, "ground_state": {"method": "r²SCAN", "program": "dft", "energy_above_hull_meV_per_atom": 8, "magnetic_order": "none"}, "notes_on_the_results": {"notes": ["Holes, whose edge lies at Γ: 0.61 mₑ along b, 54 along c and 55 along a, with a harmonic mean of 1.78. Their density-of-states mass, with all bands and valleys, is 7.82 mₑ. At the edge's own wavevector, the next band lies 0.05 eV lower. Among the states within 0.1 eV of the edge, that vertical distance falls to zero."]}, "run_times": {"this_property": ["r²SCAN single point with band energies, 5 runs (28 atoms, 24 k-points): from 11 s (bands at 30 k-points) to 42 s (bands at 320 k-points) on 16 vCPUs (AMD EPYC), summing to 2.3 min.", "BoltzTraP2, band interpolation and Boltzmann transport (28 atoms, 8 bands, 347 irreducible k-points): 4 s on 4 vCPUs (Intel Xeon).", "Together these used 37 vCPU-minutes."]}}